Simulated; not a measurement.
{"formula": "Mn2ZnIn", "space_group": "P4/mmm", "property": "magnetocrystalline anisotropy and orbital moments", "method": {"name": "r²SCAN with spin–orbit coupling, in the projected form, by second variation, summed by tetrahedra, without the spins' canting", "program": "dft", "known_error": "On 20 ferromagnetic metals in our tests, given their measured structures and orders, it had the measured easy direction for 16 and the anisotropy constant within a factor of two for 10, but another order can reverse its sign. r²SCAN has no unique form for spins that can tilt. On 60 random magnets with small cells, in the DFT code but with smearing, older PAW data and coarser k-meshes, the spin–orbit part in its multicollinear form, which we trust less, differed from the projected form's by a median of 21%, and had the other sign for 6."}, "notes": ["In the calculated order, spins are opposed in half of the Mn–Mn pairs at 2.91 Å and in all at 3.87 Å. The real crystal's pattern can be another.", "The anisotropy is for 0 K, and includes the dipolar energy. We haven't tested the orbital moments against measurements.", "The remaining notes are on the crystal's structure and ground state.", "A non-collinear magnetic order, of which none was calculated, may be lower.", "r²SCAN can give a metal moments that are too large, or that the real one lacks, and can choose the wrong order.", "r²SCAN's large moments on Mn made several metals' volumes over 5% too large in our tests."], "values": {"anisotropy_constant_MJ_per_m3": -0.41, "anisotropy_energy_meV_per_magnetic_atom": -0.085, "easy_plane_at_right_angles_to": "c", "direction_is_clear_of_the_k_point_error": true, "orbital_moments_μB": {"spins along c": {"Mn": 0.009}, "spins along a": {"Mn": 0.009}}}, "structure": {"cell": {"a": 4.115, "c": 3.874}, "sites": [["Mn", "2e", 0, 0.5, 0.5], ["Zn", "1a", 0, 0, 0], ["In", "1c", 0.5, 0.5, 0]], "relaxed_in": "r²SCAN", "starting_structure": "a guess, made by putting other elements into a known structure and scaling its cell"}, "ground_state": {"method": "r²SCAN", "program": "dft", "energy_above_hull_meV_per_atom": 31, "magnetic_order": "antiferromagnetic"}, "notes_on_the_results": {"notes": ["Spin–orbit coupling is added to the collinear state by second variation. In r²SCAN the spin moments within atomic spheres are Mn ±3.88 μB.", "The spins lie in the plane at right angles to c. Along c they cost 0.085 meV per magnetic atom more, so K = −0.41 MJ/m³, to within about 0.02 from the k-points and how they are summed.", "In meV per magnetic atom, the energy along a less that along c is made of −0.052 from spin–orbit coupling in second variation with smearing, −0.007 from removing the smearing and −0.026 from the dipolar fields between the atoms (without a sample's shape). Half the change in each element's spin–orbit energy is Mn +0.012, Zn +0.004, In −0.070. That splits what two elements cause together equally between them, and would add up to the first part if second order were exact.", "Orbital moments are means over a site's atoms, projected on orthogonalised (Löwdin) atomic orbitals, in second variation, and positive where parallel to the atom's spin.", "The dipolar part is summed over the spin density of the run without spin–orbit coupling. It leaves out each atom's field on itself, taking an atom to be all the points that lie nearest to it. With touching spheres as the atoms, it would be −0.024 meV per magnetic atom, in place of −0.026.", "In its projected form, r²SCAN sees the spin density only along the direction that is being tested, so a tilt of the spins away from that direction has no exchange field. Symmetry lets the spins cant when they lie along some of these directions. The projected form leaves out the energy of that canting, which can exceed the whole anisotropy, and reverse its sign.", "The finest k-mesh has 1,728 points. The directions' energies are summed on it by tetrahedra, which have no smearing but converge more slowly with the k-mesh. The density, the spin and orbital moments and the elements' shares have a Gaussian smearing of 0.1 eV. The PAW data and the cutoff, of 528 eV, are the defaults of the DFT code."]}, "run_times": {"this_property": ["r²SCAN single point (16 atoms, 6×6×6 k-mesh, spin-polarised): 47 s on 8 vCPUs (Intel Xeon).", "NumPy and SciPy, dipolar sum over the spin density: 11 s on 8 vCPUs (Intel Xeon).", "r²SCAN single point with force-theorem magnetic anisotropy, continued from the converged state (16 atoms, 6×6×6 k-mesh, 12×12×12 k-mesh for the non-self-consistent bands, spin-polarised): 7.2 min on 8 vCPUs (Intel Xeon).", "Together these used 66 vCPU-minutes."]}}